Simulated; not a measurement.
{"reaction": "Ti(N(CH3)2)2Cl2 + CH3 → Ti(N(CH3)2)2Cl + CH3Cl", "what": "Abstraction in the gas: CH3 takes Cl from Ti.", "about": "One reaction of two uncharged molecules in the gas. The first is a precursor for atomic layer or chemical vapour deposition, a fragment of one or the product of its earlier exchanges, and the other a co-reactant, etchant, by-product or radical that it may meet. Such reactions run where doses overlap, and are only analogues of those on a surface. The reaction was listed by rule, so the same pair may react faster in another way, and its molecules may never have been made. Each is taken as a monomer, though some, such as BH3 and many of Al's, dimerise. Formulas show which atoms are joined, and no multiple bonds.", "method": {"program": "PySCF 2.15.1, in Gaussian basis sets with density fitting. Elements beyond Kr have scalar-relativistic core potentials, and lighter ones no relativity.", "search": "The learned potential OrbMol-v2 searched each molecule's shapes, conformers and spins. It sought the path from random guesses with the bonds half made, and by drawing the free molecules together, and followed each saddle down on both sides. Isomers of one complex are taken to interconvert freely.", "structures": "The lowest few forms of each molecule and the lowest path's saddles were relaxed in ωB97X-D3(BJ), in def2-TZVP with def2-SVP on C and H. So were that path's intermediates, and the reactants' complex and the deepest one where the potential binds them by over 34 kJ/mol, in one whole spin. That functional also gave the harmonic vibrations (by finite differences), the dipoles, the Mayer bond orders and the Hirshfeld charges, whose free atoms are spherical, spin-restricted Hartree–Fock ones.", "energies": "Single points on those structures in def2-TZVPD, with no counterpoise correction. ωB97M-V is the main method, and each molecule has the spin that is lowest in it. Open shells are unrestricted, and so is a singlet saddle, pair's complex or molecule with a partly filled d shell, where ωB97X-D3(BJ) finds that lower. Those states were tested for stability only in that functional, from which the others start. The d⁰ molecules of Cr, Ru and Os were tested too, unless a doubt says otherwise, but are taken as open shells only where all four functionals prefer that by 8 kJ/mol or more, since exact exchange favours it. Other singlet molecules are restricted and untested. r²SCAN has no exact exchange, and usually puts barriers too low. Spin–orbit coupling is left out, but for the levels of free O, OH and halogen atoms, which are from separate first-order PBE0 runs in our DFT code.", "thermal_terms": "Ideal gases at 1 bar, of rigid rotors with unscaled harmonic vibrations, each in one conformer. The entropy of modes under about 100 cm⁻¹ is damped by Grimme's formula. All the methods share these terms.", "rates": "Transition-state theory from the free reactants over each saddle, with Eckart's tunnelling. That is in series with their meeting, as hard spheres 5 Å across, and with the products' parting, by detailed balance with such a meeting (or for a single product, with its falling apart at kT/h). They're forward rates, in the limit of high pressure, with any complex in a steady state. An error of 10 kJ/mol changes one eightfold at 300 °C. The shared entropies' error can be tenfold too, and isn't in the spread."}, "known_errors": ["Against measurements on small molecules, ωB97M-V missed three of our five marks. Its reaction enthalpies are off by 7 kJ/mol on average (8%) in 27 cases with no transition metal, which passed, and by 20 (24%) in 14 with one, which missed. Its 16 rates of abstraction are off threefold on average, which passed. Its 12 other rates are off twentyfold, and their changes between like cases by 106%, which missed. The worst are its only two of transition metals: Ti(NMe2)4 with NH3 is ten million times too slow, for no known reason, and Fe(CO)4 with H2, which changes spin, 20,000 times too fast. Its 20 activation energies are off by 7 kJ/mol (42%), which missed. In that order CCSD(T), which lacks that Ti case, is off by 6%, 16%, elevenfold, eightfold and 21%. Four more cases have no calculated rate. Nearly all the rates are of silanes and germanes, and none is of Mo, W, Ru, Rh or Ir, nor of an exchange between centres, a silylation, an addition to an oxo or a transfer of O.", "In 47 random cases with a rate, most of them small, a separate search from other random starts gave one over ten times higher in 1 (2%), by 300,000 times, and over ten times lower in 2.", "DFT refines only the potential's lowest saddle for a stage, unless that fails. "], "molecules": {"Ti(N(CH3)2)2Cl2": {"spin": "singlet", "reacting_bonds": ["Ti–Cl 2.23 Å, order 1.03"], "dipole_D": 4.69, "symmetry_number": 1}, "CH3": {"spin": "doublet", "dipole_D": 0.0, "symmetry_number": 6}, "Ti(N(CH3)2)2Cl": {"spin": "doublet", "dipole_D": 3.63, "symmetry_number": 2}, "CH3Cl": {"spin": "singlet", "reacting_bonds": ["C–Cl 1.77 Å, order 0.97"], "charges_e": ["C -0.08"], "dipole_D": 1.95, "symmetry_number": 3}}, "reaction_enthalpy_at_298_K_kJ_mol": {"ωB97M-V": 66.1, "PW6B95-D3(BJ)": 75.5, "PBE0-D3(BJ)": 80.5, "r²SCAN-D4": 122.3, "range": "56.2 kJ/mol, 65% of their mean size", "signs": "agree"}, "of_which_zero_point_kJ_mol": 15.2, "reaction_entropy_at_298_K_J_mol_K": 14.2, "ωB97M-V_reaction_free_energy_at_1_bar_kJ_mol": {"100 °C": 61.0, "200 °C": 60.3, "300 °C": 59.9, "400 °C": 59.7}, "paths": [{"whole_spin": "doublet", "tries": 224, "path": "The lowest found. A lower one may exist.", "stages": [{"saddle_between": "the reactants' complex and the products' complex, by descents in DFT", "imaginary_mode_cm-1": "836i", "enthalpy_over_the_free_reactants_at_298_K_kJ_mol": {"ωB97M-V": 84.5, "PW6B95-D3(BJ)": 67.1, "PBE0-D3(BJ)": 66.6, "r²SCAN-D4": 66.1, "range": "18.4 kJ/mol, 26% of their mean size", "signs": "agree"}, "of_which_zero_point_kJ_mol": 10.7, "entropy_at_298_K_J_mol_K": -139.1, "parting": ["Ti–Cl 2.25 Å, order 0.87"], "forming": ["C–Cl 2.18 Å, order 0.43"], "other_bonds_between_the_two": ["Ti–C 3.74 Å, order 0.20"], "charge_on_the_first_reactants_atoms_e": -0.07, "spin_on_them": 0.51, "structure_Å": "Ti 0.00 0.00 0.00; C 2.31 1.10 -1.70; H 2.85 0.53 -2.47; H 3.03 1.79 -1.22; H 1.54 1.70 -2.21; N 1.69 0.22 -0.74; C 2.62 -0.59 0.03; H 3.36 0.03 0.57; H 2.07 -1.18 0.80; H 3.16 -1.31 -0.61; C -0.02 -2.88 -0.93; H -0.66 -3.22 -1.77; H 0.96 -2.61 -1.35; H 0.12 -3.74 -0.25; N -0.60 -1.74 -0.25; C -1.91 -2.00 0.32; H -2.29 -1.09 0.83; H -1.87 -2.80 1.09; H -2.65 -2.28 -0.45; Cl -1.39 1.42 -1.06; Cl -0.11 0.67 2.18; C -2.79 2.49 0.22; H -2.83 3.47 -0.26; H -2.26 2.44 1.18; H -3.69 1.88 0.13"}], "lowest_complexes_found": [{"what": "the reactants' complex", "enthalpy_over_the_free_reactants_at_298_K_kJ_mol": {"ωB97M-V": -5.2, "PW6B95-D3(BJ)": -7.5, "PBE0-D3(BJ)": -6.4, "r²SCAN-D4": -5.5, "range": "2.3 kJ/mol, of values near zero", "signs": "agree"}, "entropy_at_298_K_J_mol_K": -120.9, "parting": ["Ti–Cl 2.25 Å, order 1.03"], "forming": ["C–Cl 3.36 Å, order 0.00"], "other_bonds_between_the_two": ["Ti–C 3.03 Å, order 0.18"], "charge_on_the_first_reactants_atoms_e": -0.05, "spin_on_them": 0.12}]}], "rates": {"°C": [100, 200, 300, 400], "log10_rate_constant_cm3_per_molecule_and_s": {"ωB97M-V": [-25.4, -22.9, -21.3, -20.1], "PW6B95-D3(BJ)": [-23.2, -21.1, -19.8, -18.8], "PBE0-D3(BJ)": [-23.1, -21.1, -19.7, -18.8], "r²SCAN-D4": [-25.9, -22.3, -20.1, -18.9], "range": [2.8, 1.8, 1.6, 1.3]}, "ωB97M-V_log10_chance_per_collision": [-16.2, -13.7, -12.1, -11.0], "ωB97M-V_limited_at_300_°C_by": "a saddle", "ωB97M-V_tunnelling_factor_at_the_highest_saddle": [1.6, 1.3, 1.2, 1.2]}, "run_times": ["search over shapes, conformers and spins, with the learned potential OrbMol-v2, 4 runs (4 to 21 atoms): 13 to 84 s each on 4 vCPUs (AMD EPYC).", "ωB97X-D3(BJ) relaxations and vibrations, and single points in four functionals, in PySCF, 2 runs (20 to 21 atoms): 2,539 to 2,756 s each on 8 vCPUs (AMD EPYC).", "ωB97X-D3(BJ) relaxations and vibrations, and single points in four functionals, in PySCF, 2 runs (4 to 5 atoms): 17 to 38 s each on 4 vCPUs (AMD EPYC).", "search for a reaction's path, with the learned potential OrbMol-v2, 2 runs (25 atoms): 1,246 to 1,734 s each on 16 vCPUs (AMD EPYC).", "ωB97X-D3(BJ) saddle search and vibrations, and single points in four functionals, in PySCF (25 atoms): 6,055 s on 16 vCPUs (AMD EPYC).", "ωB97X-D3(BJ) relaxation of a complex, its vibrations, and single points in four functionals, in PySCF (25 atoms): 4,484 s on 16 vCPUs (AMD EPYC)."]}